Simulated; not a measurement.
{"series": "Adsorption of GaMe3 on metals with adsorbed O", "what_changes": "the metal, with its usual cover of O", "about": "These values are gathered from the members' own records, and the series may have further members that aren't given here. A pair of members is compared in the methods that have both. The methods disagree on it if two put it in opposite orders, each by more than any stated margin, and it's otherwise too close to tell if one is within that margin. Signs are counted likewise. A percentage is null where the mean size is within the margin. Agreement between methods doesn't show that they're right.", "quantities": [{"quantity": "adsorption energy, in eV", "methods_and_checks": ["Plane-wave PAW DFT, with one adsorbate in a periodic slab's cell. A learned potential proposed the poses, r²SCAN+rVV10 relaxed the best, and the other functionals took its lowest structure, which they relaxed again on metals and left as it was elsewhere, so another form may be lower in them. Each value is for the lowest structure found in which the adsorbate stays whole, counted from the clean slab and the free adsorbate, and is negative for binding. A member that reacted in every start, or in effect in its lowest structure, is missing. Reactions weren't searched for and no barrier was calculated, so a member with no remark on a lower product may be only metastable too. Members can also differ in their cell, as each one's coverage shows, and unlike surfaces in their slab's thickness and in how fully they're ended."], "members": [{"member": "Mo(110), with half a layer of O in threefold hollows (2×1)", "note": "0.9 per nm²; C bonded to the surface's Mo at 2.43 Å; the search also met a lower product of a reaction, at -1.92 eV in r²SCAN+rVV10; its class is unchecked against measurements", "r²SCAN+rVV10": -0.92, "rev-vdW-DF2": -0.67, "vdW-DF2": -0.66}, {"member": "Ru(0001), with a quarter layer of O in hcp hollows (2×2)", "note": "1.0 per nm²; H bonded to the surface's Ru at 2.00 Å; the search also met a lower product of a reaction, at -2.36 eV in r²SCAN+rVV10; its class is unchecked against measurements", "r²SCAN+rVV10": -1.27, "rev-vdW-DF2": -0.99, "vdW-DF2": -0.79}, {"member": "W(110), with half a layer of O in threefold hollows (2×1)", "note": "0.9 per nm²; Ga bonded to the surface's O at 2.26 Å; the search also met a lower product of a reaction, at -1.78 eV in r²SCAN+rVV10; its class is unchecked against measurements", "r²SCAN+rVV10": -0.83, "rev-vdW-DF2": -0.64, "vdW-DF2": -0.62}, {"member": "Ir(111), with a quarter layer of O in fcc hollows (2×2)", "note": "1.0 per nm²; H partly bonded to the surface's Ir at 2.15 Å; the search also met a lower product of a reaction, at -3.36 eV in r²SCAN+rVV10; its class is unchecked against measurements", "r²SCAN+rVV10": -0.97, "rev-vdW-DF2": -0.72, "vdW-DF2": -0.59}, {"member": "Pt(111), with a quarter layer of O in fcc hollows (2×2)", "note": "0.9 per nm²; Ga bonded to the surface's O at 2.12 Å; the search also met a lower product of a reaction, at -3.84 eV in r²SCAN+rVV10; its class is unchecked against measurements", "r²SCAN+rVV10": -1.05, "rev-vdW-DF2": -0.81, "vdW-DF2": -0.74}], "agreement": {"margin": 0.05, "all methods": {"on_each_member's_sign": {"agree": 5, "disagree": 0}, "on_each_pair's_order": {"agree": 6, "disagree": 0, "too_close_to_tell": 4}}, "rev-vdW-DF2 against r²SCAN+rVV10": {"on_each_member's_sign": {"agree": 5, "disagree": 0}, "on_each_pair's_order": {"agree": 8, "disagree": 0, "too_close_to_tell": 2}, "mean_difference": 0.242, "mean_absolute_difference_as_percent_of_the_mean_size": 24.0, "mean_absolute_difference_in_changes_between_members_as_percent_of_their_mean_size": 18.8}, "vdW-DF2 against r²SCAN+rVV10": {"on_each_member's_sign": {"agree": 5, "disagree": 0}, "on_each_pair's_order": {"agree": 6, "disagree": 0, "too_close_to_tell": 4}, "mean_difference": 0.328, "mean_absolute_difference_as_percent_of_the_mean_size": 32.5, "mean_absolute_difference_in_changes_between_members_as_percent_of_their_mean_size": 65.3}}}]}